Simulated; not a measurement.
{"formula": "FrGdHgSe3", "space_group": "Cmcm", "property": "Bader charges", "method": {"name": "r²SCAN+rVV10, with Bader's analysis of the density", "program": "our DFT code", "known_error": "In our tests on over 100 crystals, our DFT code's and VASP's mean charges of an element differed by 0.01 e in the median, and by about 0.3 e at most, in perchlorates, where our DFT code's match a calculation with all the electrons."}, "notes": ["Sites are numbered by element in the order of the structure's list, and are given only where an element's atoms differ by 0.05 e or more.", "A Bader charge is not an oxidation state: in a salt it's usually smaller, and in an alloy it also counts how the atoms share the space.", "Our own script averages the atoms' charges, and gives any maximum of the density on a bond between two like atoms of a non-metal or metalloid to those atoms.", "The values leave out spin–orbit coupling.", "The remaining notes are on the crystal's structure and ground state.", "Nearly all the compounds of Fr from which the hull is built are copies of like elements' compounds, so a missing competing phase is likelier than usual.", "The gap in r²SCAN+rVV10 is typically 20 to 30% too narrow, by our tests.", "With spin–orbit coupling a gap in r²SCAN+rVV10 is usually too narrow, so it needn't be nearer the real one than the gap without.", "r²SCAN+rVV10 can choose the wrong magnetic order, or give one to a crystal that really has none."], "caution": "The crystal's structure or ground state is in some doubt; see the notes after the results.", "structure": {"cell": {"a": 4.277, "b": 16.136, "c": 11.111}, "sites": [["Fr", "4c", 0, 0.257, 0.25], ["Gd", "4a", 0, 0, 0], ["Hg", "4c", 0, 0.548, 0.25], ["Se", "4c", 0, 0.9417, 0.25], ["Se", "8f", 0, 0.3793, 0.5414]], "relaxed_in": "r²SCAN+rVV10", "starting_structure": "a guess, made by putting other elements into another crystal's structure, with its cell estimated from like compounds, by learned potentials and a fit to DFT's volumes"}, "values": {"mean_charges_e": {"Fr": 0.82, "Gd": 1.87, "Hg": 0.24, "Se": -0.98}, "charges_of_unlike_sites_e": {"Se1": -0.94, "Se2": -1.0}, "mean_basin_volumes_Å3": {"Fr": 41.8, "Gd": 17.5, "Hg": 24.2, "Se": 36.1}}, "ground_state": {"method": "r²SCAN+rVV10", "program": "our DFT code", "energy_above_hull_meV_per_atom": 0, "magnetic_order": "antiferromagnetic"}, "notes_on_the_results": {"notes": ["The remaining notes are on the crystal's structure and ground state.", "The ground state's band edges weren't searched for again with spin–orbit coupling, so its gap with that may be too wide."]}, "run_times": {"this_property": ["Our DFT code, r²SCAN+rVV10 single point with Bader charges (24 atoms, 72 k-points, spin-polarised): 7.4 min on 16 vCPUs (Intel Xeon)."]}}